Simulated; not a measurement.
{"formula": "Ca4V2O9", "space_group": "P-3c1", "property": "orbital make-up of the electronic states", "method": {"name": "r²SCAN, with Löwdin's projections of the states", "program": "our DFT code", "known_error": "In our tests on 61 crystals, our DFT code and VASP agreed within 0.05 eV on a centre and 1 point on a share nine times in ten, but another choice of orbitals often changes a share by 10 to 60% of itself, and typically moves a centre by 0.1 eV, or by 0.3 for an early metal's d and 0.7 for a metal's p."}, "notes": ["Our DFT code projects the states on free atoms' orbitals, made orthogonal by Löwdin's method, and our own script averages over energy, so counts and shares are approximate.", "A shell's centre is the mean energy of the middle 80% of its filled states, over all its element's atoms, and its marks are the means around their 10% and 90% points. Its count includes its share of the bonds, so a formally empty shell has one too.", "What a shell has below the lowest energy that is counted, as in the 2s bands of N, O and F, is left out, so its count can be short.", "Energies are from the valence-band top, and states are counted down to −12 eV. A shell may have gaps between its marks, so its centre is a mean and needn't be a level. Weight in a distant band can pull a mark far out, and the centre too.", "The shares of the highest filled and the lowest empty state are means over any states that are degenerate with them. Those within 0.3 eV can differ, since a flatter band nearby can outweigh that state.", "The rest of the states lies in shells that aren't named, such as most elements' outer s, or in no orbital, as between the atoms. Most metals' empty p shells aren't projected on, so their neighbours' counts and shares take in part of that weight.", "The empty d shell of Ca is projected on for the shares, and not for the counts.", "The d shell of Ca is wide enough to take in part of the neighbours' states, so its weight in the filled states can be too high.", "The remaining notes are on the crystal's structure and ground state.", "In our tests on thirteen oxides of pentavalent V, the gap in r²SCAN was from 13% narrower than the measured one to 30% wider, and more often wider."], "structure": {"cell": {"a": 5.496, "c": 14.283}, "sites": [["Ca", "4d", "1/3", "2/3", 0.0305], ["Ca", "4d", "1/3", "2/3", 0.3034], ["V", "4c", 0, 0, 0.1477], ["O", "6f", 0.2563, 0, 0.25], ["O", "12g", 0.0434, 0.3079, 0.9093]], "relaxed_in": "r²SCAN", "starting_structure": "a guess, made by putting other elements into a known structure and scaling its cell"}, "values": {"filled_shells": {"V 3d": {"electrons_per_atom": 2.8, "centre_eV": -3.62, "lower_mark_eV": -4.2, "upper_mark_eV": -2.1}, "O 2p": {"electrons_per_atom": 5.1, "centre_eV": -2.28, "lower_mark_eV": -4.0, "upper_mark_eV": -0.5}}, "shares_within_0.3_eV_of_the_valence_band_top_percent": {"O 2p": 93, "Ca 3d": 5, "V 3d": 1, "the rest": 2}, "shares_within_0.3_eV_of_the_conduction_band_bottom_percent": {"V 3d": 74, "O 2p": 20, "Ca 3d": 4, "the rest": 2}, "shares_of_the_highest_filled_state_percent": {"O 2p": 96, "Ca 3d": 1, "the rest": 3}, "shares_of_the_lowest_empty_state_percent": {"V 3d": 76, "O 2p": 17, "Ca 3d": 4, "the rest": 3}}, "ground_state": {"method": "r²SCAN", "program": "our DFT code", "energy_above_hull_meV_per_atom": 125, "magnetic_order": "none"}, "run_times": {"this_property": ["Our DFT code, r²SCAN single point with density of states, 2 runs (30 atoms, 108 k-points, 576-point k-mesh for the density of states): 26 to 37 s each on 16 vCPUs (AMD EPYC).", "Of these, the runs added for the analysis of the shells (methods run: r²SCAN) used 6.9 vCPU-minutes.", "Of these, the runs added for the analysis of the band edges (methods run: r²SCAN) used 9.9 vCPU-minutes.", "A calculation may also rest on runs that weren't added for it."]}}